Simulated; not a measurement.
{"film": "amorphous Ga–Zn oxide (Ga:Zn = 1:1)", "defect": "one added O", "method": "Plane-wave PAW DFT in our DFT code, at the one k-point (¼, ¼, ¼) and at the film's own fixed lattice. r²SCAN found the structures, with the middle of a smooth cutoff at 330 eV in the searches and then at 540 eV. HSE06, DD-PBE0 and HISS are single points at those structures, at 510 eV. DD-PBE0 has 1/ε∞ = 0.306 of exact exchange, by the film's calculated ε∞, and HISS is a double range-separated hybrid. An even number of electrons was relaxed without spin, and then tested for a lower magnetic state in r²SCAN, but in the hybrids only at a peroxide's saddles with a narrow gap. \"HSE06, relaxed\" is no single point, but has each structure converged again in HSE06. At each charge DFT relaxed starting structures about the site. Where a first round of those gave a form of the wanted sort, with an even number of electrons, a learned potential proposed more. The lowest form of that sort was taken, which needn't be the lowest in the cell. Where hops were searched, it then settled, step by step, into any lower minimum that it reaches with its charge kept, either over less than 0.2 eV or, if that minimum is no hop away, by a way no higher than its lowest hop. The film wasn't annealed about it. At −2 the added O is an oxide ion like the rest, and is taken to be the one that is left over when all O are matched to the perfect film's sites by the least movement. At 0 two O are bonded, as a peroxide. The first starts lay within about 3.5 Å of the chosen O, and were followed wherever they relaxed to. The charge −1, which has one hole within 4.2 Å of the added O, was searched from their forms. A single hole counts as trapped if two atoms have at least 0.45 of its spin in r²SCAN, by Hirshfeld's moments. r²SCAN tends to spread a hole, and to distort the film too little about it. It may find none where a hybrid would, and the hybrids' single points may bind one too weakly. That, or a missed form, would make the correlation energy U too low. So a hole was also relaxed in HSE06 directly, with the metals pushed back from one O near the defect, and the spin set there. It began from r²SCAN's lowest minimum, or from the form with no hole, and r²SCAN's starts may include its result. In \"HSE06, relaxed\", levels and comparisons between sites take the lower of the two forms, unless that hole went over 4.2 Å away. Where it's over 0.1 eV the lower, those comparisons leave out the other methods' values that involve this charge, as a film's means always do. They leave out those values in every method where HSE06's hole didn't stay at the defect, and r²SCAN's lies over 0.2 eV above one that spread or went elsewhere. A hop moves the defect by over 1.5 Å, or changes which anions are bonded to each other. It keeps its charge all the way, and in r²SCAN has a barrier back of at least 0.15 eV. Ways on which the charge leaves for a band weren't aimed at, and don't count. An oxide ion often moves by pushing on the next, so any O within 3 Å of it may make that move. But where the spare's own place moves no more than 1.5 Å, it's called a rearrangement, and isn't ranked among the ion's hops. A peroxide's paths were searched without spin, so a lower one on which its two holes part would be missed. A hop's barrier is r²SCAN's highest saddle over the start, with no zero-point energy or correction for images. Where it has several, those within 0.1 eV of that one were tested too, and some lower ones, as where its prefactor is large. So was every saddle at which a peroxide's bond is over 1.6 Å long, or shared with a third O, as the hybrids raise those. Its rate adds the waiting time over any of them that lengthens the wait by a quarter or more in some method. An untested one may still be the slowest. A rate is along that one way, and counts no time in any minimum but the start. A hop's end may fall further. A single hop may be undone, so these aren't the activation energies of diffusion. Rates are from harmonic transition-state theory with quantum modes and no thermal expansion, times Skodje and Truhlar's tunnelling factor for a parabolic barrier. A prefactor is one saddle's rate divided by exp(−barrier/kT), so it includes the zero-point energy, which the barrier leaves out. Every method's rate has r²SCAN's prefactor, in which any other mode within 15 cm⁻¹ of zero counts as 15. A hop is a site's lowest of its sort in r²SCAN, even where the defect would sooner ionise. A site has no value where none of that sort was converged, and may have none where its search suggests a lower one, so those that have one needn't be typical. Nor has it one in a method in which the hop is shallow, with a filled level at its start or a counted saddle over the conduction edge or within 0.3 eV of it. Of a site's hops that end with the same sort of bonds among anions, only the lowest counts, and none does where a lower way was left unjoined. Two sites that lead to one form and hop count once. Each quantity is over the sites that have it in all the methods shown, if there are at least four, and a method that lacks over a fifth of its sites isn't shown. Any groups are by the metals about the defect's anion at the start.", "film's_making": "The film is modelled by 8 cubic, periodic and stoichiometric cells of 162 atoms, with no surface and no hydrogen of their own. A learned potential cooled each from a melt, at 10 K/ps from 1,900 to 700 K, at no pressure. r²SCAN relaxed the cells to zero pressure, though a cube keeps a shear stress of about 1 GPa, and aged them: it put a vacancy (neutral, and +2) or a proton at each O, or a hydride beside each metal atom, relaxed, undid that and relaxed again, and kept any form that was over 0.04 eV lower with no O–O or metal–metal bond. A wider search can still find lower ones. A sputtered or ALD film isn't made so, and its structure may differ.", "known_errors": {"hops": "At 14 sites of seven such defects in two compositions, r²SCAN's search was repeated with about twice the starts and paths. Two, of F and Cl in an O's place, found lower starts and hadn't ended. Of the others' 14 lowest barriers, eight stayed within 0.05 eV, and six fell, by 3 to 23%, so a lower hop is often missed. Converged again in cells four times as large, in r²SCAN at the lower cutoff, 13 barriers moved by 0.06 eV (root mean square; 4% of their mean), and one of them by about 20%. Another, which moves 26 atoms, didn't converge there. At the same structures, 94 r²SCAN barriers, none of them O₂'s, differed in VASP by 0.05 eV (root mean square; 4% of their mean), and the oxide ion's by 9%. Against the RPA at the same structures, 131 barriers of F, Cl, N₂ and the oxide ion differed by 8% in r²SCAN, 4% in HSE06, 5% in DD-PBE0 and 14% in HISS (root mean squares, over their mean of 1.3 eV). But 31 of a peroxide were on average 5% under the RPA's in r²SCAN, and 28% over it in HSE06, 33% in DD-PBE0 and 55% in HISS. These defects' prefactors weren't tested, and nor was the harmonic approximation."}, "lab_check": {"hops": "We know of no measured barrier or rate that is surely this defect's, so these values are unchecked."}, "density_g/cm³": 5.17, "sites": "16 in 8 cells, each an O that was chosen at random, apart from its cell's others", "of_which_are_in_a_lower_form_of_their_cell,_to_which_the_defect_led,_and_needn't_be_typical": 4, "sites_at_which_a_hop_was_found,_by_charge": {"−2": 16, "0": 16}, "the barrier of the lowest hop found at charge −2 (the spare oxide ion moves on), in eV": {"sites": 14, "mean": {"r²SCAN": 0.82, "HSE06": 0.86, "DD-PBE0": 0.88, "HISS": 0.91, "HSE06, relaxed": 0.86}, "standard_deviation": {"r²SCAN": 0.3, "HSE06": 0.31, "DD-PBE0": 0.33, "HISS": 0.37, "HSE06, relaxed": 0.31}, "least": {"r²SCAN": 0.4, "HSE06": 0.4, "DD-PBE0": 0.38, "HISS": 0.31, "HSE06, relaxed": 0.4}, "most": {"r²SCAN": 1.54, "HSE06": 1.66, "DD-PBE0": 1.73, "HISS": 1.89, "HSE06, relaxed": 1.66}, "HSE06's_mean_by_the_metals": {"GaZn2": "0.85 at 4 sites", "GaZn3": "0.66 at 4 sites"}}, "log10 of the rate per second of the lowest hop found at charge −2 (the spare oxide ion moves on), at 100 °C": {"sites": 14, "mean": {"r²SCAN": 1.9, "HSE06": 1.4, "DD-PBE0": 1.0, "HISS": 0.4, "HSE06, relaxed": 1.3}, "standard_deviation": {"r²SCAN": 4.1, "HSE06": 4.3, "DD-PBE0": 4.4, "HISS": 5.0, "HSE06, relaxed": 4.2}}, "log10 of the rate per second of the lowest hop found at charge −2 (the spare oxide ion moves on), at 250 °C": {"sites": 14, "mean": {"r²SCAN": 5.0, "HSE06": 4.7, "DD-PBE0": 4.4, "HISS": 4.0, "HSE06, relaxed": 4.7}, "standard_deviation": {"r²SCAN": 2.9, "HSE06": 3.1, "DD-PBE0": 3.1, "HISS": 3.5, "HSE06, relaxed": 3.1}}, "log10 of the rate per second of the lowest hop found at charge −2 (the spare oxide ion moves on), at 400 °C": {"sites": 14, "mean": {"r²SCAN": 6.8, "HSE06": 6.5, "DD-PBE0": 6.3, "HISS": 6.0, "HSE06, relaxed": 6.5}, "standard_deviation": {"r²SCAN": 2.3, "HSE06": 2.4, "DD-PBE0": 2.4, "HISS": 2.8, "HSE06, relaxed": 2.4}}, "the barrier of the lowest hop found at charge 0 (the O–O bond passes to another pair of O), in eV": {"sites": 16, "mean": {"r²SCAN": 0.98, "HSE06": 1.4, "DD-PBE0": 1.53, "HISS": 1.75, "HSE06, relaxed": 1.4}, "standard_deviation": {"r²SCAN": 0.17, "HSE06": 0.18, "DD-PBE0": 0.19, "HISS": 0.23, "HSE06, relaxed": 0.18}, "least": {"r²SCAN": 0.7, "HSE06": 1.05, "DD-PBE0": 1.14, "HISS": 1.29, "HSE06, relaxed": 1.05}, "most": {"r²SCAN": 1.3, "HSE06": 1.7, "DD-PBE0": 1.83, "HISS": 2.1, "HSE06, relaxed": 1.7}, "note": "At 16 of them, in some method and with electrons at the conduction edge, the defect may sooner change its charge."}, "log10 of the rate per second of the lowest hop found at charge 0 (the O–O bond passes to another pair of O), at 100 °C": {"sites": 16, "mean": {"r²SCAN": 0.0, "HSE06": -5.7, "DD-PBE0": -7.4, "HISS": -10.3, "HSE06, relaxed": -5.7}, "standard_deviation": {"r²SCAN": 2.2, "HSE06": 2.3, "DD-PBE0": 2.5, "HISS": 2.9, "HSE06, relaxed": 2.3}}, "log10 of the rate per second of the lowest hop found at charge 0 (the O–O bond passes to another pair of O), at 250 °C": {"sites": 16, "mean": {"r²SCAN": 3.7, "HSE06": -0.3, "DD-PBE0": -1.5, "HISS": -3.6, "HSE06, relaxed": -0.3}, "standard_deviation": {"r²SCAN": 1.6, "HSE06": 1.6, "DD-PBE0": 1.8, "HISS": 2.0, "HSE06, relaxed": 1.6}}, "log10 of the rate per second of the lowest hop found at charge 0 (the O–O bond passes to another pair of O), at 400 °C": {"sites": 16, "mean": {"r²SCAN": 5.8, "HSE06": 2.6, "DD-PBE0": 1.7, "HISS": 0.1, "HSE06, relaxed": 2.7}, "standard_deviation": {"r²SCAN": 1.2, "HSE06": 1.3, "DD-PBE0": 1.4, "HISS": 1.6, "HSE06, relaxed": 1.3}}}